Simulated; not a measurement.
{"formula": "WTc2Se4", "space_group": "P1", "property": "Bader charges", "method": {"name": "r²SCAN, with Bader's analysis of the density", "program": "our DFT code", "known_error": "In our tests on over 100 crystals, our DFT code's and VASP's mean charges of an element differed by 0.01 e in the median, and by about 0.3 e at most, in perchlorates, where our DFT code's match a calculation with all the electrons."}, "notes": ["Sites are numbered by element in the order of the structure's list, and are given only where an element's atoms differ by 0.05 e or more.", "A Bader charge is not an oxidation state: in a salt it's usually smaller, and in an alloy it also counts how the atoms share the space.", "Our own script averages the atoms' charges, and gives any maximum of the density on a bond between two like atoms of a non-metal or metalloid to those atoms.", "The values leave out spin–orbit coupling."], "values": {"mean_charges_e": {"W": 1.11, "Tc": 0.57, "Se": -0.57}, "charges_of_unlike_sites_e": {"Tc1": 0.6, "Tc2": 0.6, "Tc3": 0.56, "Tc4": 0.55, "Se1": -0.63, "Se2": -0.62, "Se3": -0.42, "Se4": -0.58, "Se5": -0.58, "Se6": -0.56, "Se7": -0.56, "Se8": -0.57}, "mean_basin_volumes_Å3": {"W": 13.8, "Tc": 13.9, "Se": 27.3}}, "structure": {"cell": {"a": 6.741, "b": 6.709, "c": 6.707, "alpha": 93.54, "beta": 93.1, "gamma": 93.8}, "sites": [["W", "1a", 0, 0, 0], ["W", "1a", 0.1371, 0.1741, 0.695], ["Tc", "1a", 0.0396, 0.3481, 0.2162], ["Tc", "1a", 0.1762, 0.5221, 0.9084], ["Tc", "1a", 0.3497, 0.2138, 0.0433], ["Tc", "1a", 0.8288, 0.3098, 0.8674], ["Se", "1a", 0.2097, 0.0366, 0.3292], ["Se", "1a", 0.3202, 0.8847, 0.8299], ["Se", "1a", 0.3685, 0.5428, 0.2367], ["Se", "1a", 0.4661, 0.3859, 0.731], ["Se", "1a", 0.7109, 0.1382, 0.1799], ["Se", "1a", 0.801, 0.9774, 0.6675], ["Se", "1a", 0.8639, 0.6325, 0.0785], ["Se", "1a", 0.9644, 0.493, 0.5809]], "relaxed_in": "r²SCAN", "starting_structure": "a guess, made by putting other elements into another crystal's structure, and relaxing or resizing it with learned potentials"}, "ground_state": {"method": "r²SCAN", "program": "our DFT code", "energy_above_hull_meV_per_atom": 0, "magnetic_order": "none"}, "notes_on_the_results": {"notes": ["The remaining notes are on the crystal's structure and ground state.", "At its size, the gap in r²SCAN is typically 20 to 40% too narrow, by our tests, and can be under half the real one."]}, "run_times": {"this_property": ["Our DFT code, r²SCAN single point with Bader charges (14 atoms, 128 k-points): 87 s on 16 vCPUs (Intel Xeon)."]}}